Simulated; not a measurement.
{"material": "Fm-3m SrF₂(110) on Fm-3m CaS(100)", "family": "junctions of semiconductors and insulators", "design": {"substrate": "CaS", "film": "SrF2", "fit": 1}, "method": "One abrupt interface between two stoichiometric slabs in vacuum, at 0 K, with the film strained to the substrate. Indices are on the axes of each space group's standard setting. Each crystal was relaxed beforehand in r²SCAN+rVV10 in VASP. The learned potential PET-MAD ranked its faces and endings, and with D3 chose the arrangement, and but for magnetic metals and some other magnets set the film's thinning and inner displacements and each slab's far face, which DFT holds as they are. r²SCAN+rVV10 in our DFT code (PAW, 480 eV, dipole correction) relaxed up to 6 Å on each side of the interface, and the same atoms of each slab alone, for up to three pairs of endings. The values are those of the pair with the highest work of separation less the cost of its two cuts, which is the potential's less what the bare slabs gain in DFT. Band edges are those of the unstrained bulk crystals in HSE06, plus any spin–orbit shift from r²SCAN in VASP, lined up by the atoms' potentials in each slab's middle, and followed to the interface along any field there.", "check_against_measurements": {"summary": "The valence offsets were compared with published measurements on 103 pairs, whatever face was measured, and the conduction offsets on 40, many of them derived from measured gaps. They were 0.91 and 0.93 eV off (root mean square). Half of the valence offsets were within 0.38 eV, but 19 missed by over 1 eV, and the worst by 3.9 eV. Sorted afterwards, those with a face that is said to be made neutral by a partly filled plane, or with a warning of a field, did no better than predicting no change, and those with a gap of over 6 eV were about 1.2 eV off. The work and the dipole are unchecked. About a fifth of the library was added after this comparison: most of its magnets, ordered alloys and semimetals, every crystal of over 24 atoms, and those with Pr, Nd or a noble gas.", "properties": {"valence offset": {"bar": "missed, with a mean error in a change of 0.92 eV, against a bar of 0.35 and 1.76 for predicting no change", "least_change_taken_as_resolved": "0.95 eV"}, "conduction offset": {"bar": "missed, with a mean error in a change of 0.70 eV, against a bar of 0.35 and 1.42 for predicting no change", "least_change_taken_as_resolved": "0.95 eV"}}}, "known_limit": "Our DFT code often warns that a k-mesh, which is shifted off Γ, lacks the crystal's symmetry. For 107 bulk crystals with that warning, the HSE06 gaps were within 0.1 eV of VASP's. Its effect on the slabs is untested.", "warnings": ["Nothing tests how far the two crystals would react in time, or whether this interface could be grown. Other faces, endings or oxygen contents can give very different values."], "substrate": {"formula": "CaS", "space_group": "Fm-3m", "lattice_lengths_A": [5.684, 5.684, 5.684], "face": "(100)", "cells_in_the_ending": 1, "outer_planes_before_relaxing": "CaS, CaS at 2.8 Å", "on_the_relaxed_bare_face": "each element's outermost atom lies at a depth of 0.0 Å for S and 0.1 Å for Ca", "hse06_gap_eV": 3.4, "r2scan_rvv10_gap_without_spin_orbit_coupling_eV": 2.75, "spin_orbit_coupling_included": false, "bare_ionisation_energy_eV": 5.33, "bare_electron_affinity_eV": 1.94}, "film": {"formula": "SrF2", "space_group": "Fm-3m", "lattice_lengths_A": [5.774, 5.774, 5.774], "face": "(110)", "cells_in_the_ending": 1, "outer_planes_before_relaxing": "SrF₂, SrF₂ at 2.0 Å", "on_the_relaxed_bare_face": "each element's outermost atom lies at a depth of 0.0 Å for F and 0.2 Å for Sr", "note": "The lattice lengths are the unstrained crystal's, and the bare levels the strained film's.", "hse06_gap_eV": 9.07, "r2scan_rvv10_gap_without_spin_orbit_coupling_eV": 7.5, "spin_orbit_coupling_included": true, "bare_ionisation_energy_eV": 8.71, "bare_electron_affinity_eV": -0.36}, "fit": "2 cells of SrF₂(110) on 3 of CaS(100), with [1-10] along [011], in 48.5 Å² and 96 atoms; the film is strained by +4.4% and −1.6% in the plane and −1.1% along its normal", "values": {"valence_offset_eV": -5.25, "conduction_offset_eV": 0.42, "work_of_separation_J_per_m2": 0.86, "shortest_distance_across_A": 2.43, "interface_dipole_eV": -1.87, "alignment": "straddling (type I), with the lower conduction edge in CaS and the higher valence edge in CaS"}, "standard_errors": {}, "definitions": {"valence_offset_eV": "The film's valence edge less the substrate's.", "conduction_offset_eV": "The film's conduction edge less the substrate's.", "work_of_separation_J_per_m2": "The energy to part the interface into two relaxed slabs, with the film still strained.", "shortest_distance_across_A": "The shortest distance between an atom of the substrate and one of the film.", "interface_dipole_eV": "How far joining raises the film's levels against the substrate's, from where a common vacuum level puts them."}, "search": ["the learned potential PET-MAD, with D3's dispersion, relaxed 32 placings, and has a work of separation of 0.98 J/m² for this one", "CaS ends, before relaxing and in one cell of its face, in CaS, CaS at 2.8 Å", "SrF₂ ends, before relaxing and in one cell of its face, in SrF₂, SrF₂ at 2.0 Å"], "other_endings": [], "bonding": "shortest distance across 2.43 Å (F–Ca, the film's atom first); contacts within 1.17 times their covalent radii and 0.7 Å of both atoms' shortest: F–Ca 8.3 per nm² at 2.43–2.61 Å, Sr–S 4.1 per nm² at 2.85–2.86 Å", "structure": {"cell_A": [[4.019, 0.0, 0.0], [0.0, 12.058, 0.0], [0.0, 0.0, 50.4]], "symbols": "Ca S Ca S Ca S Ca S Ca S Ca S Ca S Ca S Ca S Ca S Ca S Ca S Ca S Ca S Ca S Ca S Ca S Ca S Ca S Ca S Ca S Sr F F Sr F F Sr F F Sr F F Sr F F Sr F F Sr F F Sr F F Sr F F Sr F F Sr F F Sr F F Sr F F Sr F F Sr F F Sr F F Sr F F Sr F F", "substrate_atoms": 42, "positions_from_the_learned_potential_A": [[0.0, 12.06, 7.41], [2.01, 2.01, 7.33], [2.01, 2.01, 10.17], [0.0, 12.06, 10.21], [0.0, 0.0, 13.03], [2.01, 2.01, 13.03], [2.01, 2.01, 15.87], [0.0, 0.0, 15.87], [0.0, 0.0, 18.71], [2.01, 2.01, 18.71], [2.01, 1.97, 21.57], [4.02, 0.0, 21.58], [4.02, 0.01, 24.81], [2.01, 2.04, 24.35], [0.0, 4.02, 7.41], [2.01, 6.03, 7.33], [2.01, 6.03, 10.17], [0.0, 4.02, 10.21], [0.0, 4.02, 13.03], [2.01, 6.03, 13.03], [2.01, 6.03, 15.87], [0.0, 4.02, 15.87], [0.0, 4.02, 18.71], [2.01, 6.03, 18.71], [2.01, 6.03, 21.55], [4.02, 4.02, 21.52], [4.02, 4.11, 24.32], [2.01, 6.04, 24.4], [0.0, 8.04, 7.41], [2.01, 10.05, 7.33], [2.01, 10.05, 10.17], [0.0, 8.04, 10.21], [4.02, 8.04, 13.03], [2.01, 10.05, 13.03], [2.01, 10.05, 15.87], [4.02, 8.04, 15.87], [4.02, 8.04, 18.71], [2.01, 10.05, 18.71], [2.01, 10.09, 21.57], [4.02, 8.04, 21.52], [0.0, 7.96, 24.32], [2.01, 10.03, 24.35], [2.01, 9.07, 42.91], [4.02, 7.67, 43.07], [4.02, 4.44, 43.06], [4.01, 6.05, 41.14], [2.01, 4.55, 41.03], [2.01, 7.56, 41.03], [2.0, 9.07, 39.01], [4.02, 7.55, 39.05], [4.02, 4.55, 39.05], [4.01, 6.05, 37.02], [2.01, 4.54, 37.02], [2.01, 7.56, 37.02], [2.01, 9.07, 35.0], [4.01, 7.56, 35.0], [4.01, 4.54, 35.0], [4.01, 6.05, 32.98], [2.01, 4.54, 32.98], [2.01, 7.56, 32.98], [2.01, 9.02, 31.02], [4.02, 7.52, 30.86], [4.01, 4.58, 30.86], [4.02, 6.05, 28.73], [2.01, 4.57, 28.85], [2.01, 7.53, 28.85], [2.01, 9.24, 27.11], [4.02, 7.85, 26.7], [4.02, 4.24, 26.7], [2.01, 3.04, 42.91], [4.02, 1.64, 43.07], [4.02, 10.46, 43.06], [4.01, 0.02, 41.14], [2.01, 10.58, 41.03], [2.01, 1.53, 41.03], [2.0, 3.04, 39.01], [4.02, 1.52, 39.05], [4.02, 10.58, 39.05], [4.01, 0.02, 37.02], [2.01, 10.57, 37.02], [2.01, 1.53, 37.02], [2.01, 3.04, 35.0], [4.01, 1.53, 35.0], [4.01, 10.57, 35.0], [4.01, 0.02, 32.98], [2.01, 10.57, 32.98], [2.01, 1.53, 32.98], [2.0, 3.08, 31.02], [4.02, 1.58, 30.99], [4.01, 10.53, 30.99], [4.02, 0.02, 29.04], [2.01, 10.61, 29.06], [2.01, 1.49, 29.06], [2.01, 2.86, 27.1], [0.0, 1.36, 26.94], [4.02, 10.72, 26.94]], "relaxed_positions_A": [[0.0, 12.06, 7.41], [2.01, 2.01, 7.33], [2.01, 2.01, 10.17], [0.0, 12.06, 10.21], [0.0, 0.0, 13.03], [2.01, 2.01, 13.03], [2.01, 2.01, 15.87], [0.0, 0.0, 15.87], [0.0, 0.0, 18.71], [2.01, 2.01, 18.71], [2.01, 1.98, 21.55], [4.02, 0.0, 21.61], [4.02, 0.0, 24.75], [2.01, 2.04, 24.36], [0.0, 4.02, 7.41], [2.01, 6.03, 7.33], [2.01, 6.03, 10.17], [0.0, 4.02, 10.21], [0.0, 4.02, 13.03], [2.01, 6.03, 13.03], [2.01, 6.03, 15.87], [0.0, 4.02, 15.87], [0.0, 4.02, 18.71], [2.01, 6.03, 18.71], [2.01, 6.03, 21.53], [4.02, 4.02, 21.53], [4.02, 4.11, 24.3], [2.01, 6.03, 24.4], [0.0, 8.04, 7.41], [2.01, 10.05, 7.33], [2.01, 10.05, 10.17], [0.0, 8.04, 10.21], [4.02, 8.04, 13.03], [2.01, 10.05, 13.03], [2.01, 10.05, 15.87], [4.02, 8.04, 15.87], [4.02, 8.04, 18.71], [2.01, 10.05, 18.71], [2.01, 10.09, 21.55], [4.02, 8.04, 21.53], [-0.0, 7.95, 24.31], [2.01, 10.03, 24.35], [2.01, 9.06, 42.89], [4.02, 7.66, 43.05], [4.02, 4.43, 43.05], [4.02, 6.04, 41.12], [2.01, 4.54, 41.02], [2.01, 7.55, 41.02], [2.01, 9.06, 39.0], [4.02, 7.54, 39.03], [4.02, 4.54, 39.03], [4.02, 6.04, 37.0], [2.01, 4.54, 37.0], [2.01, 7.55, 37.0], [2.01, 9.06, 34.99], [4.02, 7.55, 34.99], [4.02, 4.54, 34.99], [4.02, 6.04, 32.97], [2.01, 4.54, 32.97], [2.01, 7.55, 32.97], [2.01, 9.01, 30.98], [4.02, 7.51, 30.88], [4.02, 4.58, 30.88], [4.02, 6.04, 28.69], [2.01, 4.55, 28.87], [2.01, 7.53, 28.87], [2.01, 9.24, 27.1], [4.02, 7.85, 26.73], [4.02, 4.23, 26.73], [2.01, 3.03, 42.89], [4.02, 1.63, 43.05], [4.02, 10.46, 43.05], [4.02, 0.01, 41.12], [2.01, 10.57, 41.02], [2.01, 1.52, 41.02], [2.01, 3.03, 39.0], [4.02, 1.51, 39.03], [4.02, 10.57, 39.03], [4.02, 0.01, 37.0], [2.01, 10.56, 37.0], [2.01, 1.52, 37.0], [2.01, 3.03, 34.99], [4.02, 1.52, 34.99], [4.02, 10.56, 34.99], [4.02, 0.01, 32.97], [2.01, 10.56, 32.97], [2.01, 1.52, 32.97], [2.01, 3.08, 30.98], [4.02, 1.57, 31.0], [4.02, 10.52, 31.0], [4.02, 0.01, 29.02], [2.01, 10.6, 29.07], [2.01, 1.48, 29.07], [2.01, 2.85, 27.1], [-0.0, 1.37, 26.97], [4.02, 10.71, 26.97]], "largest_force_eV_per_A": 0.068}, "run_times": ["structure search with the learned potential PET-MAD and D3 (96 atoms): 124 s on 16 vCPUs (AMD EPYC).", "r²SCAN+rVV10 potentials and edges of a bulk crystal in our DFT code, 2 runs (2 to 3 atoms): 4 to 8 s each on 16 vCPUs (AMD EPYC, Intel Xeon).", "HSE06 band edges of a bulk crystal in our DFT code, 2 runs (2 to 3 atoms): 9 to 10 s each on 16 vCPUs (Intel Xeon).", "r²SCAN+rVV10 relaxation of a slab in our DFT code, 3 runs (42 to 96 atoms): 21 to 400 s each on 16 vCPUs (AMD EPYC, Intel Xeon).", "r²SCAN+rVV10 single point of a slab in our DFT code, 3 runs (42 to 96 atoms): 19 to 121 s each on 16 vCPUs (AMD EPYC)."]}